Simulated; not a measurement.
{"material": "P2₁3 PtAl(110) on F-43m GaSb(110)", "family": "metals on semiconductors and insulators", "design": {"substrate": "GaSb", "film": "PtAl", "fit": 1}, "method": "One abrupt interface between two stoichiometric slabs in vacuum, at 0 K, with the film strained to the substrate. Indices are on the axes of each space group's standard setting. Each crystal was relaxed beforehand in r²SCAN+rVV10 in VASP. The learned potential PET-MAD ranked its faces and endings, and with D3 chose the arrangement, and but for magnetic metals and some other magnets set the film's thinning and inner displacements and each slab's far face, which DFT holds as they are. r²SCAN+rVV10 in our DFT code (PAW, 480 eV, dipole correction) relaxed up to 6 Å on each side of the interface, and the same atoms of each slab alone, for up to three pairs of endings. The values are those of the pair with the highest work of separation less the cost of its two cuts, which is the potential's less what the bare slabs gain in DFT. Band edges are those of the unstrained bulk crystals in HSE06, plus any spin–orbit shift from r²SCAN in VASP, lined up by the atoms' potentials in each slab's middle, and followed to the interface along any field there.", "check_against_measurements": {"summary": "The barriers were compared with published measurements on 249 pairs, whatever face was measured and with a pair's two barriers related by its measured gap, and were 0.45 eV off for electrons and 0.53 for holes (root mean square), with the largest misses on wide gaps. Their differences between two substrates under one metal beat predicting none, though for electrons only narrowly without the gaps of over 5 eV, but those between two metals on one substrate didn't: they were 0.44 eV off against 0.38, though 70% of those measured at 0.2 eV or more had the right sign. The works were compared with those of 62 pairs, mostly from liquid drops on ceramics or glass and then raised by 28% (the median by which the solid metals' calculated surface energies exceed their liquids' measured surface tensions), and were 0.76 J/m² too high on average, most of all on nitrides, SiC and diamond, and their differences were worse than predicting none (1.04 against 0.54 J/m²). The dipole is unchecked. Where two metals' barriers were calculated to differ by 0.65 eV or more, the measured difference was typically a third of that, so a ranking of metals is the calculation's, and may not hold in real contacts. The 25 electron barriers that were calculated at 0.6 eV or less, with 1.5 eV or more for holes, were 0.5 eV too low on average. About a fifth of the library was added after this comparison: most of its magnets, ordered alloys and semimetals, every crystal of over 24 atoms, and those with Pr, Nd or a noble gas. Eleven electron barriers with those metals, seven of them Cr's, were then 0.77 eV off, or 0.43 without Cr on BN, which was 2.2 eV too low. Three more were stopped unfinished.", "properties": {"electron barrier": {"bar": "missed, with an error in a change of substrate of 0.63 eV, against a bar of 0.40 and 1.31 for predicting no change", "least_change_taken_as_resolved": "0.65 eV"}, "hole barrier": {"bar": "missed, with an error in a change of substrate of 0.80 eV, against a bar of 0.40 and 1.71 for predicting no change", "least_change_taken_as_resolved": "0.8 eV"}}, "failed": {"a barrier's change between two metals on one substrate": "an error of 0.44 eV, against a bar of 0.40 and 0.38 for predicting no change", "work of separation": "an error in a change of 1.04 J/m², against a bar of 0.45 and 0.54 for predicting no change"}}, "known_limit": "Against measurements of liquid metals on crystals with a gap, this method's works of separation did worse than predicting no change. They are those of ideal, clean faces, and can be many times the measured ones, above all on diamond, SiC and nitrides. Our DFT code often warns that a k-mesh, which is shifted off Γ, lacks the crystal's symmetry. For 107 bulk crystals with that warning, the HSE06 gaps were within 0.1 eV of VASP's. Its effect on the slabs is untested.", "warnings": ["Nothing tests how far the two crystals would react in time, or whether this interface could be grown. Other faces, endings or oxygen contents can give very different values."], "caution": "Some of these results are doubtful; see the notes after them.", "substrate": {"formula": "GaSb", "space_group": "F-43m", "lattice_lengths_A": [6.11, 6.11, 6.11], "face": "(110)", "cells_in_the_ending": 1, "outer_planes_before_relaxing": "GaSb, GaSb at 2.2 Å", "on_the_relaxed_bare_face": "each element's outermost atom lies at a depth of 0.0 Å for Sb and 0.8 Å for Ga", "hse06_gap_eV": 0.61, "r2scan_rvv10_gap_without_spin_orbit_coupling_eV": 0.49, "spin_orbit_coupling_included": true, "bare_ionisation_energy_eV": 4.56, "bare_electron_affinity_eV": 3.95}, "film": {"formula": "PtAl", "space_group": "P2_13", "lattice_lengths_A": [4.869, 4.869, 4.869], "face": "(110)", "cells_in_the_ending": 1, "outer_planes_before_relaxing": "Pt, PtAl at 0.7 Å, Al at 1.3 Å, Al at 1.7 Å", "on_the_relaxed_bare_face": "each element's outermost atom lies at a depth of 0.0 Å for Pt and 0.4 Å for Al", "note": "The lattice lengths are the unstrained crystal's, and the bare levels the strained film's.", "bare_work_function_eV": 4.91}, "fit": "3 cells of PtAl(110) on 4 of GaSb(110), with [1-11] along [1-10], in 105.6 Å² and 184 atoms; the film is strained by +2.5% and +2.5% in the plane and −1.9% along its normal", "values": {"electron_barrier_eV": 0.41, "hole_barrier_eV": 0.21, "work_of_separation_J_per_m2": 1.72, "shortest_distance_across_A": 2.46, "interface_dipole_eV": 0.56}, "standard_errors": {"work_of_separation_J_per_m2": 0.03, "electron_barrier_eV": 0.06, "hole_barrier_eV": 0.06, "interface_dipole_eV": 0.06, "shortest_distance_across_A": 0.02}, "definitions": {"electron_barrier_eV": "The substrate's conduction edge less the Fermi level.", "hole_barrier_eV": "The Fermi level less the substrate's valence edge.", "work_of_separation_J_per_m2": "The energy to part the interface into two relaxed slabs, with the film still strained.", "shortest_distance_across_A": "The shortest distance between an atom of the substrate and one of the film.", "interface_dipole_eV": "How far joining raises the film's levels against the substrate's, from where a common vacuum level puts them.", "standard_errors": "Rough allowances for tied endings, a field in a slab, charge in r²SCAN's bands or a semimetal's gap on the k-mesh. They aren't statistical, and leave out the method's own error."}, "search": ["the learned potential PET-MAD, with D3's dispersion, relaxed 48 placings of 3 pairs of endings, and has a work of separation of 1.80 J/m² for this one", "GaSb ends, before relaxing and in one cell of its face, in GaSb, GaSb at 2.2 Å", "PtAl ends, before relaxing and in one cell of its face, in Pt, PtAl at 0.7 Å, Al at 1.3 Å, Al at 1.7 Å", "PtAl is chiral, and the search may have laid it in either hand"], "other_endings": ["in the same DFT with PtAl ending in PtAl, Pt at 0.7 Å, Pt at 1.1 Å, PtAl at 1.7 Å, which ranks 0.03 J/m² behind: electron barrier 0.53 eV, hole barrier 0.08 eV, dipole +0.43 eV and work of separation 1.79 J/m², with a bare work function of 4.91 eV for PtAl and Pt–Ga nearest across (its joined cell's furthest atom, of Sb, moved 1.67 Å; less sure, for a rearranged joined cell and the start of a reaction or of mixing)", "in the same DFT with PtAl ending in Al, PtAl at 0.6 Å, Pt at 1.3 Å, Pt at 1.7 Å, which ranks 0.23 J/m² behind: electron barrier 0.43 eV, hole barrier 0.18 eV, dipole +0.39 eV and work of separation 1.42 J/m², with a bare work function of 4.77 eV for PtAl and Pt–Ga nearest across (its joined cell's furthest atom, of Ga, moved 1.19 Å)", "another pair of endings ties with the first, in this ranking or in the potential's alone, so its values could have come first"], "bonding": "shortest distance across 2.46 Å (Pt–Ga, the film's atom first); contacts within 1.17 times their covalent radii and 0.7 Å of both atoms' shortest: Pt–Ga 7.6 per nm² at 2.46–2.66 Å, Al–Ga 1.9 per nm² at 2.58–2.77 Å, Pt–Sb 7.6 per nm² at 2.64–3.13 Å, Al–Sb 4.7 per nm² at 2.73–2.95 Å", "structure": {"cell_A": [[8.64, 0.0, 0.0], [0.0, 12.219, 0.0], [0.0, 0.0, 50.4]], "symbols": "Ga Sb Ga Sb Ga Sb Ga Sb Ga Sb Ga Sb Ga Sb Ga Sb Ga Sb Ga Sb Ga Sb Ga Sb Ga Sb Ga Sb Ga Sb Ga Sb Ga Sb Ga Sb Ga Sb Ga Sb Ga Sb Ga Sb Ga Sb Ga Sb Ga Sb Ga Sb Ga Sb Ga Sb Ga Sb Ga Sb Ga Sb Ga Sb Ga Sb Ga Sb Ga Sb Ga Sb Ga Sb Ga Sb Ga Sb Ga Sb Ga Sb Ga Sb Ga Sb Ga Sb Pt Pt Al Al Al Pt Al Pt Pt Pt Al Al Al Pt Al Pt Pt Pt Al Al Al Pt Al Pt Pt Pt Al Al Al Pt Al Pt Pt Pt Al Al Al Pt Al Pt Pt Pt Al Al Al Pt Al Pt Pt Pt Al Al Al Pt Al Pt Pt Pt Al Al Al Pt Al Pt Pt Pt Al Al Al Pt Al Pt Pt Pt Al Al Al Pt Al Pt Pt Pt Al Al Al Pt Al Pt Pt Pt Al Al Al Pt Al Pt", "substrate_atoms": 88, "positions_from_the_learned_potential_A": [[4.31, 0.46, 7.97], [2.15, 1.74, 7.19], [2.16, 3.03, 9.53], [4.32, 4.57, 9.66], [0.0, 0.01, 11.8], [2.16, 1.55, 11.77], [2.16, 3.05, 13.95], [0.0, 4.58, 13.95], [0.0, 0.0, 16.11], [2.16, 1.53, 16.11], [2.16, 3.05, 18.27], [0.0, 4.58, 18.27], [0.0, 0.0, 20.43], [2.16, 1.53, 20.43], [2.16, 3.05, 22.59], [0.0, 4.58, 22.59], [0.02, 0.05, 24.69], [2.13, 1.61, 24.82], [2.1, 2.98, 27.15], [0.03, 4.69, 27.06], [8.11, 11.81, 28.95], [2.41, 1.36, 29.33], [4.31, 6.57, 7.97], [2.15, 7.85, 7.19], [2.16, 9.14, 9.53], [4.32, 10.68, 9.66], [0.0, 6.12, 11.8], [2.16, 7.66, 11.77], [2.16, 9.16, 13.95], [0.0, 10.69, 13.95], [0.0, 6.11, 16.11], [2.16, 7.64, 16.11], [2.16, 9.16, 18.27], [0.0, 10.69, 18.27], [0.0, 6.11, 20.43], [2.16, 7.64, 20.43], [2.16, 9.16, 22.59], [0.0, 10.69, 22.59], [8.64, 6.09, 24.78], [2.16, 7.58, 24.68], [2.26, 9.22, 26.7], [0.02, 10.62, 26.74], [7.68, 5.76, 29.33], [2.43, 7.76, 28.9], [8.63, 0.46, 7.97], [6.47, 1.74, 7.19], [6.48, 3.03, 9.53], [0.0, 4.57, 9.66], [4.32, 0.01, 11.8], [6.48, 1.55, 11.77], [6.48, 3.05, 13.95], [4.32, 4.58, 13.95], [4.32, 0.0, 16.11], [6.48, 1.53, 16.11], [6.48, 3.05, 18.27], [4.32, 4.58, 18.27], [4.32, 0.0, 20.43], [6.48, 1.53, 20.43], [6.48, 3.05, 22.59], [4.32, 4.58, 22.59], [4.27, 0.06, 24.73], [6.48, 1.52, 24.75], [6.56, 3.15, 26.8], [4.31, 4.5, 26.92], [4.01, 11.1, 29.6], [6.95, 2.14, 29.3], [8.63, 6.57, 7.97], [6.47, 7.85, 7.19], [6.48, 9.14, 9.53], [0.0, 10.68, 9.66], [4.32, 6.12, 11.8], [6.48, 7.66, 11.77], [6.48, 9.16, 13.95], [4.32, 10.69, 13.95], [4.32, 6.11, 16.11], [6.48, 7.64, 16.11], [6.48, 9.16, 18.27], [4.32, 10.69, 18.27], [4.32, 6.11, 20.43], [6.48, 7.64, 20.43], [6.48, 9.16, 22.59], [4.32, 10.69, 22.59], [4.31, 6.05, 24.76], [6.46, 7.58, 24.72], [6.43, 9.19, 26.76], [4.34, 10.78, 26.92], [4.42, 5.66, 29.28], [6.44, 8.09, 29.15], [3.04, 0.7, 43.21], [1.42, 10.62, 42.67], [4.03, 10.63, 42.81], [8.01, 0.05, 42.27], [8.06, 9.24, 41.95], [3.17, 2.81, 41.26], [2.23, 0.2, 41.02], [3.17, 9.96, 40.44], [0.26, 11.02, 40.08], [4.25, 0.45, 39.49], [1.15, 8.61, 39.5], [2.3, 2.11, 38.84], [2.26, 11.26, 38.39], [0.28, 0.68, 37.79], [8.03, 10.39, 37.77], [0.27, 7.95, 37.14], [3.17, 0.83, 36.73], [1.37, 10.62, 36.07], [4.06, 10.61, 36.1], [8.02, 0.04, 35.48], [8.03, 9.21, 35.06], [3.16, 2.75, 34.43], [2.25, 0.2, 34.43], [3.15, 9.97, 33.77], [0.26, 10.99, 33.38], [4.23, 0.41, 32.75], [1.16, 8.59, 32.74], [2.24, 2.06, 32.14], [2.23, 11.33, 31.76], [0.37, 0.65, 31.03], [7.94, 10.22, 31.09], [0.25, 7.84, 30.44], [5.92, 8.85, 43.21], [4.3, 6.55, 42.67], [6.91, 6.55, 42.81], [2.25, 8.2, 42.27], [2.3, 5.17, 41.95], [6.05, 10.95, 41.26], [5.11, 8.35, 41.02], [6.05, 5.88, 40.44], [3.14, 6.95, 40.08], [7.13, 8.6, 39.49], [4.03, 4.54, 39.5], [5.18, 10.26, 38.84], [5.14, 7.18, 38.39], [3.16, 8.82, 37.79], [2.27, 6.32, 37.77], [3.15, 3.87, 37.14], [6.05, 8.98, 36.73], [4.25, 6.55, 36.07], [6.94, 6.54, 36.1], [2.27, 8.19, 35.45], [2.28, 5.17, 35.05], [6.04, 10.86, 34.43], [5.14, 8.35, 34.41], [6.03, 5.9, 33.76], [3.19, 6.95, 33.28], [7.11, 8.5, 32.72], [4.04, 4.54, 32.75], [5.2, 10.19, 32.04], [5.16, 7.24, 31.62], [3.13, 9.07, 31.06], [2.1, 6.14, 31.12], [3.16, 3.78, 30.53], [0.16, 4.77, 43.21], [7.18, 2.48, 42.67], [1.15, 2.48, 42.81], [5.13, 4.13, 42.27], [5.18, 1.09, 41.95], [0.29, 6.88, 41.26], [7.99, 4.28, 41.02], [0.29, 1.81, 40.44], [6.02, 2.87, 40.08], [1.37, 4.52, 39.49], [6.91, 0.46, 39.5], [8.06, 6.18, 38.84], [8.02, 3.11, 38.39], [6.04, 4.75, 37.79], [5.15, 2.24, 37.77], [6.03, 12.02, 37.14], [0.29, 4.9, 36.73], [7.13, 2.48, 36.07], [1.18, 2.47, 36.1], [5.14, 4.13, 35.47], [5.14, 1.08, 35.07], [0.3, 6.78, 34.42], [7.99, 4.28, 34.43], [0.25, 1.8, 33.76], [6.04, 2.87, 33.36], [1.3, 4.45, 32.72], [6.92, 0.45, 32.81], [8.01, 6.06, 32.08], [8.04, 3.15, 31.7], [6.07, 4.68, 31.0], [4.95, 2.16, 31.12], [6.15, 11.99, 30.5]], "relaxed_positions_A": [[4.31, 0.46, 7.97], [2.15, 1.74, 7.19], [2.16, 3.03, 9.53], [4.32, 4.57, 9.66], [0.0, 0.01, 11.8], [2.16, 1.55, 11.77], [2.16, 3.05, 13.95], [0.0, 4.58, 13.95], [0.0, 0.0, 16.11], [2.16, 1.53, 16.11], [2.16, 3.05, 18.27], [0.0, 4.58, 18.27], [0.0, 0.0, 20.43], [2.16, 1.53, 20.43], [2.16, 3.05, 22.59], [0.0, 4.58, 22.59], [0.03, 0.06, 24.69], [2.13, 1.62, 24.82], [2.09, 2.99, 27.16], [0.04, 4.72, 27.09], [8.08, 11.68, 29.01], [2.47, 1.38, 29.35], [4.31, 6.57, 7.97], [2.15, 7.85, 7.19], [2.16, 9.14, 9.53], [4.32, 10.68, 9.66], [0.0, 6.12, 11.8], [2.16, 7.66, 11.77], [2.16, 9.16, 13.95], [0.0, 10.69, 13.95], [0.0, 6.11, 16.11], [2.16, 7.64, 16.11], [2.16, 9.16, 18.27], [0.0, 10.69, 18.27], [0.0, 6.11, 20.43], [2.16, 7.64, 20.43], [2.16, 9.16, 22.59], [0.0, 10.69, 22.59], [8.63, 6.08, 24.79], [2.15, 7.55, 24.66], [2.19, 9.19, 26.67], [-0.04, 10.61, 26.73], [7.7, 5.79, 29.37], [2.41, 7.76, 28.91], [8.63, 0.46, 7.97], [6.47, 1.74, 7.19], [6.48, 3.03, 9.53], [0.0, 4.57, 9.66], [4.32, 0.01, 11.8], [6.48, 1.55, 11.77], [6.48, 3.05, 13.95], [4.32, 4.58, 13.95], [4.32, 0.0, 16.11], [6.48, 1.53, 16.11], [6.48, 3.05, 18.27], [4.32, 4.58, 18.27], [4.32, 0.0, 20.43], [6.48, 1.53, 20.43], [6.48, 3.05, 22.59], [4.32, 4.58, 22.59], [4.25, 0.07, 24.74], [6.48, 1.51, 24.75], [6.6, 3.13, 26.82], [4.33, 4.49, 26.96], [4.08, 11.04, 29.59], [7.0, 2.13, 29.34], [8.63, 6.57, 7.97], [6.47, 7.85, 7.19], [6.48, 9.14, 9.53], [0.0, 10.68, 9.66], [4.32, 6.12, 11.8], [6.48, 7.66, 11.77], [6.48, 9.16, 13.95], [4.32, 10.69, 13.95], [4.32, 6.11, 16.11], [6.48, 7.64, 16.11], [6.48, 9.16, 18.27], [4.32, 10.69, 18.27], [4.32, 6.11, 20.43], [6.48, 7.64, 20.43], [6.48, 9.16, 22.59], [4.32, 10.69, 22.59], [4.3, 6.02, 24.78], [6.45, 7.56, 24.69], [6.37, 9.19, 26.71], [4.26, 10.74, 26.88], [4.54, 5.74, 29.29], [6.42, 8.09, 29.09], [3.06, 0.71, 43.22], [1.44, 10.64, 42.68], [4.05, 10.64, 42.82], [8.03, 0.07, 42.28], [8.08, 9.25, 41.97], [3.19, 2.82, 41.28], [2.25, 0.22, 41.03], [3.19, 9.97, 40.45], [0.28, 11.03, 40.1], [4.27, 0.46, 39.5], [1.17, 8.62, 39.51], [2.31, 2.12, 38.86], [2.28, 11.27, 38.4], [0.3, 0.69, 37.81], [8.05, 10.4, 37.79], [0.29, 7.96, 37.16], [3.19, 0.84, 36.75], [1.39, 10.64, 36.09], [4.07, 10.63, 36.12], [8.03, 0.05, 35.51], [8.05, 9.23, 35.07], [3.18, 2.77, 34.46], [2.26, 0.21, 34.45], [3.14, 9.97, 33.8], [0.26, 11.02, 33.37], [4.22, 0.42, 32.77], [1.17, 8.59, 32.75], [2.25, 2.07, 32.16], [2.22, 11.36, 31.76], [0.37, 0.72, 30.99], [7.92, 10.21, 31.13], [0.24, 7.86, 30.47], [5.94, 8.86, 43.22], [4.32, 6.56, 42.68], [6.93, 6.57, 42.82], [2.27, 8.21, 42.28], [2.32, 5.18, 41.97], [6.07, 10.97, 41.28], [5.13, 8.36, 41.03], [6.07, 5.9, 40.45], [3.16, 6.96, 40.1], [7.15, 8.61, 39.5], [4.05, 4.55, 39.51], [5.2, 10.27, 38.86], [5.16, 7.2, 38.4], [3.18, 8.84, 37.81], [2.29, 6.33, 37.79], [3.17, 3.89, 37.16], [6.07, 8.99, 36.75], [4.27, 6.56, 36.09], [6.95, 6.55, 36.12], [2.27, 8.2, 35.47], [2.29, 5.19, 35.07], [6.05, 10.88, 34.47], [5.15, 8.36, 34.42], [6.04, 5.91, 33.78], [3.22, 6.98, 33.28], [7.11, 8.51, 32.75], [4.08, 4.56, 32.78], [5.2, 10.22, 32.1], [5.16, 7.31, 31.65], [3.15, 9.09, 31.06], [2.1, 6.17, 31.14], [3.19, 3.82, 30.55], [0.18, 4.79, 43.22], [7.2, 2.49, 42.68], [1.17, 2.49, 42.82], [5.15, 4.14, 42.28], [5.2, 1.11, 41.97], [0.31, 6.89, 41.28], [8.01, 4.29, 41.03], [0.31, 1.82, 40.45], [6.04, 2.89, 40.1], [1.39, 4.54, 39.5], [6.93, 0.47, 39.51], [8.08, 6.2, 38.86], [8.04, 3.12, 38.4], [6.06, 4.76, 37.81], [5.17, 2.26, 37.79], [6.05, 12.03, 37.16], [0.31, 4.92, 36.75], [7.15, 2.49, 36.09], [1.19, 2.48, 36.12], [5.15, 4.15, 35.49], [5.15, 1.1, 35.08], [0.31, 6.8, 34.45], [8.01, 4.29, 34.44], [0.26, 1.79, 33.8], [6.06, 2.9, 33.39], [1.33, 4.48, 32.76], [6.93, 0.46, 32.83], [8.01, 6.07, 32.1], [8.09, 3.18, 31.75], [6.12, 4.62, 31.01], [4.96, 2.16, 31.14], [6.14, 12.0, 30.54]], "largest_force_eV_per_A": 0.028}, "notes_on_the_results": {"warnings": ["The joined cell has rearranged, moving an atom of Ga in GaSb by 1.3 Å, and another search could end elsewhere."]}, "run_times": ["structure search with the learned potential PET-MAD and D3 (184 atoms): 358 s on 16 vCPUs (AMD EPYC).", "r²SCAN+rVV10 potentials and edges of a bulk crystal in our DFT code (2 atoms): 4 s on 16 vCPUs (AMD EPYC).", "HSE06 band edges of a bulk crystal in our DFT code (2 atoms): 8 s on 16 vCPUs (AMD EPYC).", "r²SCAN+rVV10 relaxation of a slab in our DFT code, 7 runs (88 to 184 atoms): 109 to 907 s each on 16 vCPUs (Intel Xeon).", "r²SCAN+rVV10 single point of a slab in our DFT code, 3 runs (184 atoms): 497 to 711 s each on 60 vCPUs (Intel Xeon).", "r²SCAN+rVV10 single point of a slab in our DFT code, 4 runs (88 to 96 atoms): 212 to 433 s each on 16 vCPUs (Intel Xeon)."]}